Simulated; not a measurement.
{"material": "P4₁32 Nb₃Al₂C(110) on Fm-3m HfO₂(110)", "family": "metals on semiconductors and insulators", "design": {"substrate": "HfO2 Fm-3m", "film": "Nb3Al2C", "fit": 1}, "method": "One abrupt interface between two stoichiometric slabs in vacuum, at 0 K, with the film strained to the substrate. Indices are on the axes of each space group's standard setting. Each crystal was relaxed beforehand in r²SCAN+rVV10 in VASP. The learned potential PET-MAD ranked its faces and endings, and with D3 chose the arrangement, and but for magnetic metals and some other magnets set the film's thinning and inner displacements and each slab's far face, which DFT holds as they are. r²SCAN+rVV10 in our DFT code (PAW, 480 eV, dipole correction) relaxed up to 6 Å on each side of the interface, and the same atoms of each slab alone, for up to three pairs of endings. The values are those of the pair with the highest work of separation less the cost of its two cuts, which is the potential's less what the bare slabs gain in DFT. Band edges are those of the unstrained bulk crystals in HSE06, plus any spin–orbit shift from r²SCAN in VASP, lined up by the atoms' potentials in each slab's middle, and followed to the interface along any field there.", "check_against_measurements": {"summary": "The barriers were compared with published measurements on 249 pairs, whatever face was measured and with a pair's two barriers related by its measured gap, and were 0.45 eV off for electrons and 0.53 for holes (root mean square), with the largest misses on wide gaps. Their differences between two substrates under one metal beat predicting none, though for electrons only narrowly without the gaps of over 5 eV, but those between two metals on one substrate didn't: they were 0.44 eV off against 0.38, though 70% of those measured at 0.2 eV or more had the right sign. The works were compared with those of 62 pairs, mostly from liquid drops on ceramics or glass and then raised by 28% (the median by which the solid metals' calculated surface energies exceed their liquids' measured surface tensions), and were 0.76 J/m² too high on average, most of all on nitrides, SiC and diamond, and their differences were worse than predicting none (1.04 against 0.54 J/m²). The dipole is unchecked. Where two metals' barriers were calculated to differ by 0.65 eV or more, the measured difference was typically a third of that, so a ranking of metals is the calculation's, and may not hold in real contacts. The 25 electron barriers that were calculated at 0.6 eV or less, with 1.5 eV or more for holes, were 0.5 eV too low on average. About a fifth of the library was added after this comparison: most of its magnets, ordered alloys and semimetals, every crystal of over 24 atoms, and those with Pr, Nd or a noble gas. Eleven electron barriers with those metals, seven of them Cr's, were then 0.77 eV off, or 0.43 without Cr on BN, which was 2.2 eV too low. Three more were stopped unfinished.", "properties": {"electron barrier": {"bar": "missed, with an error in a change of substrate of 0.63 eV, against a bar of 0.40 and 1.31 for predicting no change", "least_change_taken_as_resolved": "0.65 eV"}, "hole barrier": {"bar": "missed, with an error in a change of substrate of 0.80 eV, against a bar of 0.40 and 1.71 for predicting no change", "least_change_taken_as_resolved": "0.8 eV"}}, "failed": {"a barrier's change between two metals on one substrate": "an error of 0.44 eV, against a bar of 0.40 and 0.38 for predicting no change", "work of separation": "an error in a change of 1.04 J/m², against a bar of 0.45 and 0.54 for predicting no change"}}, "known_limit": "Against measurements of liquid metals on crystals with a gap, this method's works of separation did worse than predicting no change. They are those of ideal, clean faces, and can be many times the measured ones, above all on diamond, SiC and nitrides. Our DFT code often warns that a k-mesh, which is shifted off Γ, lacks the crystal's symmetry. For 107 bulk crystals with that warning, the HSE06 gaps were within 0.1 eV of VASP's. Its effect on the slabs is untested.", "warnings": ["Nothing tests how far the two crystals would react in time, or whether this interface could be grown. Other faces, endings or oxygen contents can give very different values."], "caution": "Some of these results are doubtful; see the notes after them.", "substrate": {"formula": "HfO2", "space_group": "Fm-3m", "lattice_lengths_A": [5.038, 5.038, 5.038], "face": "(110)", "cells_in_the_ending": 1, "outer_planes_before_relaxing": "HfO₂, HfO₂ at 1.8 Å", "on_the_relaxed_bare_face": "each element's outermost atom lies at a depth of 0.0 Å for O and 0.3 Å for Hf", "hse06_gap_eV": 5.43, "r2scan_rvv10_gap_without_spin_orbit_coupling_eV": 4.29, "spin_orbit_coupling_included": true, "bare_ionisation_energy_eV": 6.61, "bare_electron_affinity_eV": 1.18}, "film": {"formula": "Nb3Al2C", "space_group": "P4_132", "lattice_lengths_A": [7.081, 7.081, 7.081], "face": "(110)", "cells_in_the_ending": 1, "outer_planes_before_relaxing": "Al₂C, Nb₂ at 0.4 Å, Nb at 0.8 Å, Nb₂C₂ at 1.3 Å", "on_the_relaxed_bare_face": "each element's outermost atom lies at a depth of 0.0 Å for Al, 0.1 Å for C and 0.5 Å for Nb", "note": "The lattice lengths are the unstrained crystal's, and the bare levels the strained film's.", "bare_work_function_eV": 4.3}, "fit": "1 cell of Nb₃Al₂C(110) on 4 of HfO₂(110), with [001] along [1-10], in 71.8 Å² and 204 atoms; the film is strained by +0.6% and +0.6% in the plane and −0.2% along its normal", "values": {"electron_barrier_eV": 1.22, "hole_barrier_eV": 4.21, "work_of_separation_J_per_m2": 2.2, "shortest_distance_across_A": 1.81, "interface_dipole_eV": 1.9}, "standard_errors": {}, "definitions": {"electron_barrier_eV": "The substrate's conduction edge less the Fermi level.", "hole_barrier_eV": "The Fermi level less the substrate's valence edge.", "work_of_separation_J_per_m2": "The energy to part the interface into two relaxed slabs, with the film still strained.", "shortest_distance_across_A": "The shortest distance between an atom of the substrate and one of the film.", "interface_dipole_eV": "How far joining raises the film's levels against the substrate's, from where a common vacuum level puts them."}, "search": ["the learned potential PET-MAD, with D3's dispersion, relaxed 30 placings of 3 pairs of endings, and has a work of separation of 2.54 J/m² for this one", "HfO₂ ends, before relaxing and in one cell of its face, in HfO₂, HfO₂ at 1.8 Å", "Nb₃Al₂C ends, before relaxing and in one cell of its face, in Al₂C, Nb₂ at 0.4 Å, Nb at 0.8 Å, Nb₂C₂ at 1.3 Å", "Nb₃Al₂C is chiral, and the search may have laid it in either hand"], "other_endings": ["in the same DFT with Nb₃Al₂C ending in Nb₂Al₂, Nb₂Al₂ at 1.0 Å, Al₂C at 1.8 Å, Nb₂ at 2.2 Å, which ranks 0.30 J/m² behind: electron barrier 1.35 eV, hole barrier 4.08 eV, dipole +1.48 eV and work of separation 1.89 J/m², with a bare work function of 4.01 eV for Nb₃Al₂C and Al–O nearest across (its joined cell's furthest atom, of O, moved 0.87 Å)", "in the same DFT with Nb₃Al₂C ending in Nb₂Al₂, Al₂C at 0.8 Å, Nb₂ at 1.3 Å, Nb at 1.7 Å, which ranks 0.37 J/m² behind: electron barrier 1.24 eV, hole barrier 4.19 eV, dipole +1.71 eV and work of separation 1.67 J/m², with a bare work function of 4.13 eV for Nb₃Al₂C and Al–O nearest across (its joined cell's furthest atom, of Al, moved 1.85 Å; less sure, for a rearranged joined cell)"], "bonding": "shortest distance across 1.81 Å (Al–O, the film's atom first); contacts within 1.17 times their covalent radii and 0.7 Å of both atoms' shortest: Al–O 5.6 per nm² at 1.81–1.92 Å, Nb–O 5.6 per nm² at 2.02–2.42 Å, C–Hf 4.2 per nm² at 2.30–2.65 Å, Nb–Hf 2.8 per nm² at 2.92–3.07 Å", "structure": {"cell_A": [[7.125, 0.0, 0.0], [0.0, 10.076, 0.0], [0.0, 0.0, 48.0]], "symbols": "Hf O O Hf O O Hf O O Hf O O Hf O O Hf O O Hf O O Hf O O Hf O O Hf O O Hf O O Hf O O Hf O O Hf O O Hf O O Hf O O Hf O O Hf O O Hf O O Hf O O Hf O O Hf O O Hf O O Hf O O Hf O O Hf O O Hf O O Hf O O Hf O O Hf O O Hf O O Hf O O Hf O O Hf O O Hf O O Hf O O Hf O O Hf O O Hf O O Hf O O Hf O O Hf O O Hf O O Hf O O Al Al Nb Nb Nb Nb Al Al Al Al C Nb Nb Nb Nb Nb C C Nb Nb Nb Al Al C Al Al Nb Nb Nb Nb Al Al Al Al C Nb Nb Nb Nb Nb C C Nb Nb Nb Al Al C Al Al Nb Nb Nb Nb Al Al Al Al C Nb Nb Nb Nb Nb C C Nb Nb Nb Al Al C", "substrate_atoms": 132, "positions_from_the_learned_potential_A": [[3.56, 10.07, 7.39], [1.78, 1.21, 7.13], [1.78, 3.82, 7.13], [1.78, 2.52, 8.79], [3.56, 3.76, 8.96], [0.0, 1.26, 8.96], [7.12, 0.0, 10.81], [1.78, 1.26, 10.74], [1.78, 3.78, 10.74], [1.78, 2.52, 12.52], [0.0, 3.78, 12.52], [3.56, 1.26, 12.52], [0.0, 0.0, 14.31], [1.78, 1.26, 14.31], [1.78, 3.78, 14.31], [1.78, 2.52, 16.09], [0.0, 3.78, 16.09], [0.0, 1.26, 16.09], [0.0, 0.0, 17.87], [1.78, 1.26, 17.87], [1.78, 3.78, 17.87], [1.78, 2.52, 19.65], [0.0, 3.78, 19.65], [0.0, 1.26, 19.65], [7.12, 0.07, 21.37], [1.85, 1.34, 21.47], [1.79, 3.88, 21.37], [1.77, 2.52, 23.18], [0.09, 3.61, 23.1], [0.04, 1.04, 23.22], [0.05, 0.18, 25.12], [1.9, 1.44, 25.1], [1.73, 3.94, 24.94], [3.56, 5.03, 7.39], [1.78, 6.25, 7.13], [1.78, 8.86, 7.13], [1.78, 7.55, 8.79], [3.56, 8.8, 8.96], [0.0, 6.3, 8.96], [7.12, 5.04, 10.81], [1.78, 6.3, 10.74], [1.78, 8.82, 10.74], [1.78, 7.56, 12.52], [0.0, 8.82, 12.52], [3.56, 6.3, 12.52], [0.0, 5.04, 14.31], [1.78, 6.3, 14.31], [1.78, 8.82, 14.31], [1.78, 7.56, 16.09], [0.0, 8.82, 16.09], [0.0, 6.3, 16.09], [0.0, 5.04, 17.87], [1.78, 6.3, 17.87], [1.78, 8.82, 17.87], [1.78, 7.56, 19.65], [0.0, 8.82, 19.65], [0.0, 6.3, 19.65], [7.11, 5.02, 21.38], [1.72, 6.38, 21.44], [1.77, 8.92, 21.58], [1.7, 7.46, 23.17], [0.01, 8.62, 23.73], [7.04, 6.19, 23.26], [7.08, 5.01, 24.99], [1.77, 6.51, 25.05], [1.66, 9.06, 25.91], [0.0, 10.07, 7.39], [5.34, 1.21, 7.13], [5.34, 3.82, 7.13], [5.35, 2.52, 8.79], [0.0, 3.76, 8.96], [3.56, 1.26, 8.96], [3.56, 0.0, 10.81], [5.34, 1.26, 10.74], [5.34, 3.78, 10.74], [5.34, 2.52, 12.52], [3.56, 3.78, 12.52], [7.12, 1.26, 12.52], [3.56, 0.0, 14.31], [5.34, 1.26, 14.31], [5.34, 3.78, 14.31], [5.34, 2.52, 16.09], [3.56, 3.78, 16.09], [3.56, 1.26, 16.09], [3.56, 0.0, 17.87], [5.34, 1.26, 17.87], [5.34, 3.78, 17.87], [5.34, 2.52, 19.65], [3.56, 3.78, 19.65], [3.56, 1.26, 19.65], [3.6, 0.08, 21.39], [5.35, 1.36, 21.43], [5.33, 3.88, 21.44], [5.37, 2.57, 23.24], [3.48, 3.56, 23.17], [3.79, 1.02, 23.39], [3.41, 9.98, 25.11], [6.01, 2.02, 25.21], [5.32, 4.38, 24.28], [0.0, 5.03, 7.39], [5.34, 6.25, 7.13], [5.34, 8.86, 7.13], [5.35, 7.55, 8.79], [0.0, 8.8, 8.96], [3.56, 6.3, 8.96], [3.56, 5.04, 10.81], [5.34, 6.3, 10.74], [5.34, 8.82, 10.74], [5.34, 7.56, 12.52], [3.56, 8.82, 12.52], [7.12, 6.3, 12.52], [3.56, 5.04, 14.31], [5.34, 6.3, 14.31], [5.34, 8.82, 14.31], [5.34, 7.56, 16.09], [3.56, 8.82, 16.09], [3.56, 6.3, 16.09], [3.56, 5.04, 17.87], [5.34, 6.3, 17.87], [5.34, 8.82, 17.87], [5.34, 7.56, 19.65], [3.56, 8.82, 19.65], [3.56, 6.3, 19.65], [3.56, 5.02, 21.38], [5.34, 6.42, 21.46], [5.34, 8.94, 21.67], [5.32, 7.49, 23.25], [3.42, 8.6, 23.65], [3.51, 6.18, 23.15], [3.58, 5.08, 24.94], [4.98, 6.78, 25.19], [5.31, 9.54, 25.49], [2.32, 0.84, 40.87], [1.65, 8.38, 40.87], [3.22, 3.85, 40.64], [0.74, 5.36, 40.64], [6.74, 0.51, 39.89], [4.36, 8.7, 39.89], [5.97, 3.35, 39.92], [5.12, 5.85, 39.92], [4.18, 1.51, 39.19], [6.91, 7.7, 39.19], [1.98, 4.61, 39.16], [1.39, 2.47, 38.77], [2.58, 6.75, 38.78], [1.98, 9.64, 38.31], [3.74, 4.16, 37.92], [0.23, 5.05, 37.92], [0.19, 0.81, 37.89], [3.78, 8.41, 37.89], [5.55, 9.64, 37.44], [4.97, 6.71, 37.05], [6.12, 2.51, 37.05], [0.58, 7.67, 36.66], [3.38, 1.55, 36.67], [5.54, 4.61, 36.68], [2.38, 5.87, 35.95], [1.59, 3.34, 35.95], [3.2, 8.79, 35.81], [0.77, 0.43, 35.81], [6.76, 5.46, 35.02], [4.34, 3.75, 35.02], [5.93, 8.39, 34.87], [5.16, 0.83, 34.87], [4.15, 6.58, 34.17], [6.94, 2.64, 34.17], [1.98, 9.65, 34.16], [1.41, 7.53, 33.77], [2.56, 1.68, 33.76], [1.98, 4.61, 33.36], [3.77, 9.2, 32.92], [0.2, 0.01, 32.92], [0.2, 5.87, 32.92], [3.77, 3.35, 32.92], [5.55, 4.61, 32.48], [4.97, 1.68, 32.07], [6.12, 7.54, 32.08], [0.58, 2.62, 31.68], [3.37, 6.59, 31.69], [5.55, 9.65, 31.64], [2.39, 0.83, 30.92], [1.59, 8.4, 30.93], [3.18, 3.75, 30.84], [0.77, 5.46, 30.84], [6.75, 0.42, 29.99], [4.32, 8.8, 30.02], [5.87, 3.29, 29.91], [5.21, 5.9, 29.93], [4.03, 1.53, 28.94], [7.02, 7.7, 29.05], [2.0, 4.6, 29.18], [1.31, 2.53, 28.87], [2.65, 6.67, 28.89], [1.95, 9.65, 28.25], [3.82, 4.2, 27.98], [0.19, 5.06, 28.04], [0.24, 0.83, 27.72], [3.67, 8.29, 27.81], [5.46, 9.61, 27.66], [5.08, 6.76, 27.21], [6.05, 2.47, 27.16], [1.33, 7.31, 26.62], [2.03, 2.81, 26.37], [5.58, 4.58, 26.84]], "relaxed_positions_A": [[3.56, 10.07, 7.39], [1.78, 1.21, 7.13], [1.78, 3.82, 7.13], [1.78, 2.52, 8.79], [3.56, 3.76, 8.96], [0.0, 1.26, 8.96], [7.12, 0.0, 10.81], [1.78, 1.26, 10.74], [1.78, 3.78, 10.74], [1.78, 2.52, 12.52], [0.0, 3.78, 12.52], [3.56, 1.26, 12.52], [0.0, 0.0, 14.31], [1.78, 1.26, 14.31], [1.78, 3.78, 14.31], [1.78, 2.52, 16.09], [0.0, 3.78, 16.09], [0.0, 1.26, 16.09], [0.0, 0.0, 17.87], [1.78, 1.26, 17.87], [1.78, 3.78, 17.87], [1.78, 2.52, 19.65], [0.0, 3.78, 19.65], [0.0, 1.26, 19.65], [7.13, 0.08, 21.41], [1.85, 1.38, 21.44], [1.81, 3.93, 21.33], [1.74, 2.51, 23.22], [0.04, 3.43, 22.83], [0.12, 0.94, 23.25], [0.05, 0.16, 25.18], [1.89, 1.48, 25.14], [1.61, 3.99, 24.84], [3.56, 5.03, 7.39], [1.78, 6.25, 7.13], [1.78, 8.86, 7.13], [1.78, 7.55, 8.79], [3.56, 8.8, 8.96], [0.0, 6.3, 8.96], [7.12, 5.04, 10.81], [1.78, 6.3, 10.74], [1.78, 8.82, 10.74], [1.78, 7.56, 12.52], [0.0, 8.82, 12.52], [3.56, 6.3, 12.52], [0.0, 5.04, 14.31], [1.78, 6.3, 14.31], [1.78, 8.82, 14.31], [1.78, 7.56, 16.09], [0.0, 8.82, 16.09], [0.0, 6.3, 16.09], [0.0, 5.04, 17.87], [1.78, 6.3, 17.87], [1.78, 8.82, 17.87], [1.78, 7.56, 19.65], [0.0, 8.82, 19.65], [0.0, 6.3, 19.65], [7.1, 5.01, 21.43], [1.72, 6.43, 21.42], [1.77, 8.95, 21.57], [1.72, 7.43, 23.21], [0.01, 8.56, 23.76], [7.07, 6.13, 23.24], [7.01, 5.15, 25.14], [1.78, 6.55, 25.08], [1.69, 9.07, 25.93], [0.0, 10.07, 7.39], [5.34, 1.21, 7.13], [5.34, 3.82, 7.13], [5.35, 2.52, 8.79], [0.0, 3.76, 8.96], [3.56, 1.26, 8.96], [3.56, 0.0, 10.81], [5.34, 1.26, 10.74], [5.34, 3.78, 10.74], [5.34, 2.52, 12.52], [3.56, 3.78, 12.52], [7.12, 1.26, 12.52], [3.56, 0.0, 14.31], [5.34, 1.26, 14.31], [5.34, 3.78, 14.31], [5.34, 2.52, 16.09], [3.56, 3.78, 16.09], [3.56, 1.26, 16.09], [3.56, 0.0, 17.87], [5.34, 1.26, 17.87], [5.34, 3.78, 17.87], [5.34, 2.52, 19.65], [3.56, 3.78, 19.65], [3.56, 1.26, 19.65], [3.59, 0.09, 21.47], [5.36, 1.39, 21.43], [5.29, 3.93, 21.37], [5.35, 2.59, 23.27], [3.47, 3.55, 23.15], [3.74, 1.03, 23.38], [3.4, 10.01, 25.16], [6.1, 2.04, 25.17], [5.37, 4.39, 24.2], [0.0, 5.03, 7.39], [5.34, 6.25, 7.13], [5.34, 8.86, 7.13], [5.35, 7.55, 8.79], [0.0, 8.8, 8.96], [3.56, 6.3, 8.96], [3.56, 5.04, 10.81], [5.34, 6.3, 10.74], [5.34, 8.82, 10.74], [5.34, 7.56, 12.52], [3.56, 8.82, 12.52], [7.12, 6.3, 12.52], [3.56, 5.04, 14.31], [5.34, 6.3, 14.31], [5.34, 8.82, 14.31], [5.34, 7.56, 16.09], [3.56, 8.82, 16.09], [3.56, 6.3, 16.09], [3.56, 5.04, 17.87], [5.34, 6.3, 17.87], [5.34, 8.82, 17.87], [5.34, 7.56, 19.65], [3.56, 8.82, 19.65], [3.56, 6.3, 19.65], [3.55, 5.02, 21.43], [5.35, 6.47, 21.46], [5.35, 8.97, 21.65], [5.33, 7.51, 23.27], [3.43, 8.62, 23.63], [3.5, 6.16, 23.17], [3.63, 5.03, 24.99], [5.04, 6.76, 25.15], [5.31, 9.54, 25.43], [2.26, 0.87, 40.9], [1.6, 8.41, 40.9], [3.16, 3.88, 40.67], [0.68, 5.39, 40.67], [6.68, 0.54, 39.92], [4.3, 8.74, 39.92], [5.91, 3.39, 39.95], [5.06, 5.89, 39.95], [4.12, 1.55, 39.22], [6.86, 7.73, 39.22], [1.92, 4.64, 39.19], [1.33, 2.5, 38.8], [2.52, 6.78, 38.81], [1.92, 9.68, 38.34], [3.68, 4.2, 37.95], [0.17, 5.09, 37.95], [0.13, 0.85, 37.92], [3.72, 8.44, 37.92], [5.49, 9.68, 37.47], [4.91, 6.74, 37.08], [6.06, 2.54, 37.08], [0.53, 7.7, 36.69], [3.32, 1.58, 36.7], [5.49, 4.64, 36.71], [2.32, 5.9, 35.98], [1.53, 3.38, 35.98], [3.14, 8.82, 35.84], [0.71, 0.46, 35.84], [6.7, 5.49, 35.05], [4.28, 3.79, 35.05], [5.87, 8.42, 34.9], [5.1, 0.86, 34.9], [4.1, 6.61, 34.2], [6.88, 2.67, 34.2], [1.93, 9.68, 34.19], [1.35, 7.57, 33.8], [2.5, 1.71, 33.79], [1.92, 4.64, 33.39], [3.71, 9.23, 32.95], [0.14, 0.04, 32.95], [0.14, 5.9, 32.95], [3.71, 3.38, 32.95], [5.49, 4.64, 32.51], [4.91, 1.71, 32.1], [6.06, 7.57, 32.1], [0.52, 2.65, 31.7], [3.32, 6.62, 31.71], [5.5, 9.68, 31.66], [2.35, 0.87, 30.93], [1.52, 8.43, 30.96], [3.12, 3.77, 30.86], [0.72, 5.49, 30.87], [6.68, 0.46, 29.99], [4.26, 8.86, 30.05], [5.8, 3.31, 29.92], [5.16, 5.93, 29.96], [3.92, 1.58, 28.84], [6.97, 7.73, 29.05], [1.93, 4.61, 29.2], [1.24, 2.54, 28.89], [2.6, 6.69, 28.9], [1.91, 9.67, 28.26], [3.76, 4.25, 27.95], [0.15, 5.09, 28.05], [0.16, 0.84, 27.73], [3.69, 8.28, 27.89], [5.37, 9.66, 27.65], [5.05, 6.79, 27.2], [6.02, 2.52, 27.13], [1.27, 7.33, 26.63], [1.98, 2.91, 26.32], [5.48, 4.63, 26.78]], "largest_force_eV_per_A": 0.027}, "notes_on_the_results": {"warnings": ["The joined cell has rearranged, moving an atom of Al in Nb₃Al₂C by 1.9 Å, and another search could end elsewhere."]}, "run_times": ["structure search with the learned potential PET-MAD and D3 (204 atoms): 600 s on 16 vCPUs (AMD EPYC).", "r²SCAN+rVV10 potentials and edges of a bulk crystal in our DFT code (3 atoms): 7 s on 16 vCPUs (Intel Xeon).", "HSE06 band edges of a bulk crystal in our DFT code (3 atoms): 8 s on 16 vCPUs (Intel Xeon).", "r²SCAN+rVV10 relaxation of a slab in our DFT code, 7 runs (72 to 204 atoms): 83 to 2,308 s each on 16 vCPUs (AMD EPYC, Intel Xeon).", "r²SCAN+rVV10 single point of a slab in our DFT code, 3 runs (204 atoms): 399 to 907 s each on 60 vCPUs (AMD EPYC, Intel Xeon).", "r²SCAN+rVV10 single point of a slab in our DFT code, 4 runs (72 to 132 atoms): 93 to 642 s each on 16 vCPUs (Intel Xeon)."]}